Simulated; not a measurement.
{"material": "Im-3m W(100) on P2₁/m Zn₃Mo₂O₉(10-2)", "family": "metals on semiconductors and insulators", "design": {"substrate": "Zn3Mo2O9", "film": "W", "fit": 1}, "method": "One abrupt interface between two stoichiometric slabs in vacuum, at 0 K, with the film strained to the substrate. Indices are on the axes of each space group's standard setting. Each crystal was relaxed beforehand in r²SCAN+rVV10 in VASP. The learned potential PET-MAD ranked its faces and endings, and with D3 chose the arrangement, and but for magnetic metals and some other magnets set the film's thinning and inner displacements and each slab's far face, which DFT holds as they are. r²SCAN+rVV10 in our DFT code (PAW, 480 eV, dipole correction) relaxed up to 6 Å on each side of the interface, and the same atoms of each slab alone, for up to three pairs of endings. The values are those of the pair with the highest work of separation less the cost of its two cuts, which is the potential's less what the bare slabs gain in DFT. Band edges are those of the unstrained bulk crystals in HSE06, plus any spin–orbit shift from r²SCAN in VASP, lined up by the atoms' potentials in each slab's middle, and followed to the interface along any field there.", "check_against_measurements": {"summary": "The barriers were compared with published measurements on 249 pairs, whatever face was measured and with a pair's two barriers related by its measured gap, and were 0.45 eV off for electrons and 0.53 for holes (root mean square), with the largest misses on wide gaps. Their differences between two substrates under one metal beat predicting none, though for electrons only narrowly without the gaps of over 5 eV, but those between two metals on one substrate didn't: they were 0.44 eV off against 0.38, though 70% of those measured at 0.2 eV or more had the right sign. The works were compared with those of 62 pairs, mostly from liquid drops on ceramics or glass and then raised by 28% (the median by which the solid metals' calculated surface energies exceed their liquids' measured surface tensions), and were 0.76 J/m² too high on average, most of all on nitrides, SiC and diamond, and their differences were worse than predicting none (1.04 against 0.54 J/m²). The dipole is unchecked. Where two metals' barriers were calculated to differ by 0.65 eV or more, the measured difference was typically a third of that, so a ranking of metals is the calculation's, and may not hold in real contacts. The 25 electron barriers that were calculated at 0.6 eV or less, with 1.5 eV or more for holes, were 0.5 eV too low on average. About a fifth of the library was added after this comparison: most of its magnets, ordered alloys and semimetals, every crystal of over 24 atoms, and those with Pr, Nd or a noble gas. Eleven electron barriers with those metals, seven of them Cr's, were then 0.77 eV off, or 0.43 without Cr on BN, which was 2.2 eV too low. Three more were stopped unfinished.", "properties": {"electron barrier": {"bar": "missed, with an error in a change of substrate of 0.63 eV, against a bar of 0.40 and 1.31 for predicting no change", "least_change_taken_as_resolved": "0.65 eV"}, "hole barrier": {"bar": "missed, with an error in a change of substrate of 0.80 eV, against a bar of 0.40 and 1.71 for predicting no change", "least_change_taken_as_resolved": "0.8 eV"}}, "failed": {"a barrier's change between two metals on one substrate": "an error of 0.44 eV, against a bar of 0.40 and 0.38 for predicting no change", "work of separation": "an error in a change of 1.04 J/m², against a bar of 0.45 and 0.54 for predicting no change"}}, "known_limit": "Against measurements of liquid metals on crystals with a gap, this method's works of separation did worse than predicting no change. They are those of ideal, clean faces, and can be many times the measured ones, above all on diamond, SiC and nitrides.", "warnings": ["Only those faces of Zn₃Mo₂O₉ that have small cells were tried, so it may have one of lower energy.", "Nothing tests how far the two crystals would react in time, or whether this interface could be grown. Other faces, endings or oxygen contents can give very different values."], "caution": "Some of these results are doubtful; see the notes after them.", "substrate": {"formula": "Zn3Mo2O9", "space_group": "P2_1/m", "lattice_lengths_A": [7.721, 7.091, 8.348], "face": "(10-2)", "cells_in_the_ending": 1, "outer_planes_before_relaxing": "O₃, Zn at 0.4 Å, MoO at 1.1 Å, MoO₅ at 1.7 Å (the cut goes through a plane of ZnO₆, and leaves it partly filled, with O₃)", "on_the_relaxed_bare_face": "each element's outermost atom lies at a depth of 0.0 Å for O, 0.5 Å for Zn and 0.8 Å for Mo", "hse06_gap_eV": 4.4, "r2scan_rvv10_gap_without_spin_orbit_coupling_eV": 3.17, "spin_orbit_coupling_included": true, "bare_ionisation_energy_eV": 7.97, "bare_electron_affinity_eV": 3.57}, "film": {"formula": "W", "space_group": "Im-3m", "lattice_lengths_A": [3.159, 3.159, 3.159], "face": "(100)", "cells_in_the_ending": 1, "outer_planes_before_relaxing": "W, W at 1.6 Å", "note": "The lattice lengths are the unstrained crystal's, and the bare levels the strained film's.", "bare_work_function_eV": 4.42}, "fit": "10 cells of W(100) on 1 of Zn₃Mo₂O₉(10-2), with [02-1] along [010], in 97.7 Å² and 220 atoms; the film is strained by +0.4% and −2.4% in the plane and +0.9% along its normal", "values": {"electron_barrier_eV": 1.05, "hole_barrier_eV": 3.35, "work_of_separation_J_per_m2": 2.74, "shortest_distance_across_A": 1.91, "interface_dipole_eV": -0.2}, "standard_errors": {}, "definitions": {"electron_barrier_eV": "The substrate's conduction edge less the Fermi level.", "hole_barrier_eV": "The Fermi level less the substrate's valence edge.", "work_of_separation_J_per_m2": "The energy to part the interface into two relaxed slabs, with the film still strained.", "shortest_distance_across_A": "The shortest distance between an atom of the substrate and one of the film.", "interface_dipole_eV": "How far joining raises the film's levels against the substrate's, from where a common vacuum level puts them."}, "search": ["the learned potential PET-MAD, with D3's dispersion, relaxed 32 placings, and has a work of separation of 2.67 J/m² for this one", "Zn₃Mo₂O₉ ends, before relaxing and in one cell of its face, in O₃, Zn at 0.4 Å, MoO at 1.1 Å, MoO₅ at 1.7 Å (the cut goes through a plane of ZnO₆, and leaves it partly filled, with O₃)"], "other_endings": [], "bonding": "shortest distance across 1.91 Å (W–O, the film's atom first); contacts within 1.17 times their covalent radii and 0.7 Å of both atoms' shortest: W–O 13.3 per nm² at 1.91–2.26 Å, W–Mo 1.0 per nm² at 2.54 Å, W–Zn 6.1 per nm² at 2.63–2.81 Å", "structure": {"cell_A": [[7.091, 0.0, 0.0], [0.0, 13.782, 0.0], [0.0, 0.0, 46.08]], "symbols": "O O O Zn Mo O Mo O O O O O Zn Zn Zn Zn O O O O O Mo O Mo Zn O O O O O O Zn Mo O Mo O O O O O Zn Zn Zn Zn O O O O O Mo O Mo Zn O O O O O O Zn Mo O Mo O O O O O Zn Zn Zn Zn O O O O O Mo O Mo Zn O O O O O O Zn Mo O Mo O O O O O Zn Zn Zn Zn O O O O O Mo O Mo Zn O O O O O O Zn Mo O Mo O O O O O Zn Zn Zn Zn O O O O O Mo O Mo Zn O O O W W W W W W W W W W W W W W W W W W W W W W W W W W W W W W W W W W W W W W W W W W W W W W W W W W W W W W W W W W W W W W W W W W W W W W W W W W W W W W W W", "substrate_atoms": 140, "positions_from_the_learned_potential_A": [[1.78, 5.53, 6.93], [0.22, 9.21, 6.98], [3.32, 9.2, 6.98], [5.31, 9.26, 7.42], [1.77, 9.64, 7.78], [1.77, 11.38, 7.99], [1.77, 4.7, 8.4], [5.31, 10.93, 8.36], [5.32, 7.66, 8.5], [1.77, 0.93, 8.62], [0.22, 3.72, 8.51], [3.33, 3.72, 8.51], [5.32, 3.9, 8.97], [3.45, 1.57, 9.1], [0.09, 1.56, 9.09], [1.77, 12.88, 9.2], [6.75, 13.19, 9.41], [3.89, 13.2, 9.41], [5.32, 2.02, 9.43], [1.77, 8.94, 9.4], [1.77, 5.91, 9.67], [5.32, 12.17, 9.61], [5.32, 5.36, 10.19], [5.32, 7.13, 10.17], [1.77, 7.54, 10.74], [1.77, 11.95, 10.97], [6.75, 7.73, 11.02], [3.89, 7.73, 11.02], [0.32, 1.89, 11.18], [3.23, 1.89, 11.18], [5.31, 11.39, 11.19], [5.32, 2.0, 11.41], [1.77, 2.42, 12.06], [1.77, 4.17, 12.11], [1.77, 11.23, 12.56], [5.32, 3.55, 12.58], [5.32, 0.52, 12.64], [1.77, 7.42, 12.71], [0.34, 10.19, 12.78], [3.2, 10.19, 12.78], [5.32, 10.49, 12.92], [3.55, 8.04, 13.16], [0.0, 8.04, 13.16], [1.77, 5.6, 13.4], [6.75, 5.89, 13.54], [3.89, 5.89, 13.54], [5.32, 8.66, 13.61], [1.77, 1.79, 13.68], [1.77, 12.53, 13.74], [5.32, 4.86, 13.76], [5.32, 11.92, 14.24], [5.32, 13.68, 14.29], [1.77, 0.28, 14.92], [1.77, 4.67, 15.11], [6.75, 0.47, 15.17], [3.89, 0.47, 15.17], [0.34, 8.34, 15.3], [3.21, 8.34, 15.3], [5.32, 4.14, 15.37], [5.32, 8.53, 15.56], [1.77, 8.91, 16.19], [1.77, 10.67, 16.24], [1.77, 3.95, 16.71], [5.32, 10.06, 16.74], [5.32, 7.02, 16.8], [1.77, 0.15, 16.87], [0.34, 2.92, 16.93], [3.2, 2.92, 16.93], [5.32, 3.21, 17.07], [3.55, 0.77, 17.32], [0.0, 0.77, 17.32], [1.77, 12.11, 17.56], [6.75, 12.4, 17.7], [3.89, 12.4, 17.7], [5.32, 1.39, 17.77], [1.77, 8.29, 17.84], [1.77, 5.26, 17.89], [5.32, 11.36, 17.92], [5.32, 4.65, 18.4], [5.32, 6.41, 18.44], [1.77, 6.79, 19.08], [1.77, 11.18, 19.27], [6.75, 6.98, 19.33], [3.89, 6.98, 19.33], [0.34, 1.06, 19.46], [3.21, 1.06, 19.46], [5.32, 10.64, 19.52], [5.32, 1.26, 19.71], [1.77, 1.63, 20.35], [1.77, 3.4, 20.39], [1.77, 10.46, 20.87], [5.32, 2.79, 20.9], [5.32, 13.53, 20.95], [1.77, 6.66, 21.02], [0.34, 9.43, 21.09], [3.2, 9.43, 21.09], [5.32, 9.72, 21.23], [3.55, 7.27, 21.47], [0.0, 7.27, 21.47], [1.77, 4.83, 21.72], [6.75, 5.12, 21.86], [3.89, 5.12, 21.86], [5.32, 7.89, 21.92], [1.77, 1.02, 21.99], [1.63, 11.78, 22.04], [5.32, 4.12, 22.04], [5.69, 11.16, 22.51], [5.3, 12.85, 22.57], [1.63, 13.3, 23.21], [1.97, 4.0, 23.5], [6.42, 0.01, 23.66], [3.75, 12.99, 23.42], [0.35, 7.57, 23.66], [3.2, 7.49, 23.69], [5.4, 3.43, 23.67], [5.32, 7.64, 23.92], [1.78, 8.13, 24.51], [1.82, 9.89, 24.53], [2.23, 2.84, 24.79], [5.23, 9.37, 24.89], [5.37, 5.9, 24.86], [1.72, 13.04, 25.12], [0.73, 1.92, 24.77], [3.5, 1.69, 24.34], [5.82, 1.75, 24.45], [3.49, 13.71, 25.44], [0.15, 13.77, 26.13], [1.71, 11.25, 25.91], [6.76, 11.7, 26.15], [3.75, 11.64, 26.61], [5.09, 0.2, 26.54], [1.74, 7.5, 26.22], [2.34, 1.9, 26.79], [5.29, 10.48, 26.25], [5.57, 2.65, 26.2], [5.44, 4.63, 26.1], [2.24, 5.57, 26.75], [0.41, 4.59, 26.22], [3.25, 4.07, 26.01], [5.13, 7.54, 26.84], [3.73, 1.3, 39.15], [4.43, 13.01, 37.72], [3.72, 1.3, 36.07], [4.43, 13.01, 34.51], [3.72, 1.3, 32.9], [4.44, 13.01, 31.34], [3.76, 1.28, 29.73], [1.62, 0.74, 28.2], [5.15, 4.06, 39.15], [5.85, 1.99, 37.72], [5.14, 4.05, 36.07], [5.85, 1.98, 34.51], [5.14, 4.05, 32.89], [5.85, 1.98, 31.31], [5.14, 3.99, 29.67], [3.06, 3.31, 28.12], [0.89, 2.68, 39.15], [1.6, 0.61, 37.72], [0.89, 2.67, 36.07], [1.59, 0.61, 34.51], [0.89, 2.67, 32.89], [1.59, 0.61, 31.34], [0.86, 2.67, 29.7], [5.83, 1.86, 27.96], [3.73, 8.19, 39.15], [4.43, 6.12, 37.72], [3.72, 8.19, 36.07], [4.43, 6.12, 34.51], [3.72, 8.18, 32.91], [4.42, 6.11, 31.3], [3.67, 8.23, 29.75], [1.6, 7.64, 28.26], [6.57, 6.81, 39.15], [0.18, 4.74, 37.72], [6.56, 6.81, 36.07], [0.18, 4.74, 34.51], [6.56, 6.8, 32.9], [0.18, 4.74, 31.33], [6.61, 6.79, 29.76], [4.66, 6.18, 28.11], [2.31, 5.43, 39.15], [3.01, 3.36, 37.72], [2.3, 5.43, 36.07], [3.01, 3.36, 34.51], [2.31, 5.42, 32.88], [3.01, 3.37, 31.31], [2.33, 5.44, 29.61], [0.11, 4.72, 28.16], [5.15, 10.95, 39.15], [5.85, 8.88, 37.72], [5.14, 10.94, 36.07], [5.85, 8.88, 34.51], [5.14, 10.94, 32.92], [5.85, 8.88, 31.34], [5.15, 10.96, 29.75], [3.06, 10.42, 28.17], [0.89, 9.57, 39.15], [1.6, 7.5, 37.72], [0.89, 9.57, 36.07], [1.59, 7.5, 34.51], [0.88, 9.57, 32.91], [1.6, 7.49, 31.37], [0.87, 9.58, 29.75], [5.7, 8.85, 28.14], [6.57, 13.7, 39.15], [0.18, 11.63, 37.72], [6.56, 13.7, 36.07], [0.18, 11.63, 34.51], [6.56, 13.7, 32.91], [0.17, 11.64, 31.34], [6.58, 13.66, 29.7], [4.46, 13.04, 28.19], [2.31, 12.32, 39.15], [3.01, 10.26, 37.72], [2.3, 12.32, 36.07], [3.01, 10.25, 34.51], [2.3, 12.33, 32.91], [3.01, 10.26, 31.34], [2.29, 12.35, 29.73], [0.19, 11.53, 28.16]], "relaxed_positions_A": [[1.78, 5.53, 6.93], [0.22, 9.21, 6.98], [3.32, 9.2, 6.98], [5.31, 9.26, 7.42], [1.77, 9.64, 7.78], [1.77, 11.38, 7.99], [1.77, 4.7, 8.4], [5.31, 10.93, 8.36], [5.32, 7.66, 8.5], [1.77, 0.93, 8.62], [0.22, 3.72, 8.51], [3.33, 3.72, 8.51], [5.32, 3.9, 8.97], [3.45, 1.57, 9.1], [0.09, 1.56, 9.09], [1.77, 12.88, 9.2], [6.75, 13.19, 9.41], [3.89, 13.2, 9.41], [5.32, 2.02, 9.43], [1.77, 8.94, 9.4], [1.77, 5.91, 9.67], [5.32, 12.17, 9.61], [5.32, 5.36, 10.19], [5.32, 7.13, 10.17], [1.77, 7.54, 10.74], [1.77, 11.95, 10.97], [6.75, 7.73, 11.02], [3.89, 7.73, 11.02], [0.32, 1.89, 11.18], [3.23, 1.89, 11.18], [5.31, 11.39, 11.19], [5.32, 2.0, 11.41], [1.77, 2.42, 12.06], [1.77, 4.17, 12.11], [1.77, 11.23, 12.56], [5.32, 3.55, 12.58], [5.32, 0.52, 12.64], [1.77, 7.42, 12.71], [0.34, 10.19, 12.78], [3.2, 10.19, 12.78], [5.32, 10.49, 12.92], [3.55, 8.04, 13.16], [0.0, 8.04, 13.16], [1.77, 5.6, 13.4], [6.75, 5.89, 13.54], [3.89, 5.89, 13.54], [5.32, 8.66, 13.61], [1.77, 1.79, 13.68], [1.77, 12.53, 13.74], [5.32, 4.86, 13.76], [5.32, 11.92, 14.24], [5.32, 13.68, 14.29], [1.77, 0.28, 14.92], [1.77, 4.67, 15.11], [6.75, 0.47, 15.17], [3.89, 0.47, 15.17], [0.34, 8.34, 15.3], [3.21, 8.34, 15.3], [5.32, 4.14, 15.37], [5.32, 8.53, 15.56], [1.77, 8.91, 16.19], [1.77, 10.67, 16.24], [1.77, 3.95, 16.71], [5.32, 10.06, 16.74], [5.32, 7.02, 16.8], [1.77, 0.15, 16.87], [0.34, 2.92, 16.93], [3.2, 2.92, 16.93], [5.32, 3.21, 17.07], [3.55, 0.77, 17.32], [0.0, 0.77, 17.32], [1.77, 12.11, 17.56], [6.75, 12.4, 17.7], [3.89, 12.4, 17.7], [5.32, 1.39, 17.77], [1.77, 8.29, 17.84], [1.77, 5.26, 17.89], [5.32, 11.36, 17.92], [5.32, 4.65, 18.4], [5.32, 6.41, 18.44], [1.77, 6.79, 19.08], [1.77, 11.18, 19.27], [6.75, 6.98, 19.33], [3.89, 6.98, 19.33], [0.34, 1.06, 19.46], [3.21, 1.06, 19.46], [5.32, 10.64, 19.52], [5.32, 1.26, 19.71], [1.77, 1.63, 20.35], [1.77, 3.4, 20.39], [1.77, 10.46, 20.87], [5.32, 2.79, 20.9], [5.32, 13.53, 20.95], [1.77, 6.66, 21.02], [0.34, 9.43, 21.09], [3.2, 9.43, 21.09], [5.32, 9.72, 21.23], [3.55, 7.27, 21.47], [0.0, 7.27, 21.47], [1.77, 4.83, 21.72], [6.75, 5.12, 21.86], [3.89, 5.12, 21.86], [5.32, 7.89, 21.92], [1.77, 1.02, 21.99], [1.62, 11.78, 22.01], [5.32, 4.11, 22.05], [5.74, 11.15, 22.5], [5.33, 12.84, 22.57], [1.74, 13.3, 23.21], [1.96, 4.02, 23.48], [6.4, 0.01, 23.69], [3.76, 12.96, 23.3], [0.32, 7.6, 23.62], [3.19, 7.47, 23.63], [5.4, 3.37, 23.64], [5.3, 7.64, 23.98], [1.78, 8.13, 24.46], [1.86, 9.89, 24.53], [2.17, 2.87, 24.8], [5.18, 9.4, 24.85], [5.36, 5.84, 24.79], [1.76, 13.06, 25.08], [0.67, 1.96, 24.77], [3.44, 1.7, 24.31], [5.75, 1.7, 24.52], [3.31, 13.99, 25.73], [0.18, 13.74, 26.11], [1.77, 11.28, 25.89], [6.8, 11.67, 26.14], [3.76, 11.62, 26.61], [5.14, 0.22, 26.51], [1.74, 7.54, 26.18], [2.34, 1.89, 26.73], [5.3, 10.52, 26.21], [5.45, 2.64, 26.23], [5.46, 4.59, 26.04], [2.27, 5.57, 26.77], [0.38, 4.51, 26.17], [3.23, 4.07, 25.98], [5.14, 7.51, 26.75], [3.74, 1.29, 39.12], [4.44, 13.0, 37.7], [3.73, 1.29, 36.04], [4.44, 13.0, 34.48], [3.73, 1.29, 32.88], [4.45, 13.0, 31.32], [3.75, 1.28, 29.72], [1.58, 0.75, 28.19], [5.16, 4.05, 39.12], [5.86, 1.98, 37.7], [5.15, 4.04, 36.04], [5.86, 1.98, 34.48], [5.16, 4.04, 32.87], [5.86, 1.97, 31.28], [5.15, 3.99, 29.65], [3.09, 3.33, 28.08], [0.91, 2.67, 39.12], [1.61, 0.6, 37.7], [0.9, 2.67, 36.04], [1.61, 0.6, 34.48], [0.9, 2.66, 32.88], [1.61, 0.6, 31.33], [0.89, 2.67, 29.7], [5.86, 1.8, 27.95], [3.74, 8.18, 39.12], [4.44, 6.11, 37.7], [3.73, 8.18, 36.04], [4.44, 6.11, 34.48], [3.73, 8.18, 32.88], [4.44, 6.1, 31.26], [3.69, 8.22, 29.7], [1.59, 7.65, 28.25], [6.58, 6.8, 39.12], [0.19, 4.73, 37.7], [6.57, 6.8, 36.04], [0.19, 4.73, 34.48], [6.56, 6.79, 32.87], [0.2, 4.73, 31.3], [6.62, 6.78, 29.72], [4.69, 6.15, 28.06], [2.32, 5.42, 39.12], [3.03, 3.36, 37.7], [2.32, 5.42, 36.04], [3.02, 3.35, 34.48], [2.32, 5.42, 32.86], [3.03, 3.37, 31.28], [2.32, 5.44, 29.57], [0.12, 4.65, 28.14], [5.16, 10.94, 39.12], [5.86, 8.87, 37.7], [5.15, 10.94, 36.04], [5.86, 8.87, 34.48], [5.15, 10.93, 32.9], [5.85, 8.87, 31.3], [5.16, 10.95, 29.72], [3.06, 10.44, 28.19], [0.91, 9.56, 39.12], [1.61, 7.49, 37.7], [0.9, 9.56, 36.04], [1.61, 7.49, 34.48], [0.89, 9.55, 32.88], [1.61, 7.48, 31.34], [0.88, 9.57, 29.73], [5.69, 8.8, 28.04], [6.58, 13.69, 39.12], [0.19, 11.63, 37.7], [6.57, 13.69, 36.04], [0.19, 11.62, 34.48], [6.57, 13.69, 32.89], [0.19, 11.63, 31.33], [6.59, 13.64, 29.71], [4.5, 13.06, 28.16], [2.32, 12.32, 39.12], [3.03, 10.25, 37.7], [2.32, 12.31, 36.04], [3.02, 10.25, 34.48], [2.32, 12.32, 32.9], [3.02, 10.27, 31.31], [2.29, 12.34, 29.72], [0.22, 11.52, 28.14]], "largest_force_eV_per_A": 0.064}, "notes_on_the_results": {"warnings": ["Zn₃Mo₂O₉'s bare levels, and so the dipole, are those of its partly filled plane, and may be far from a real surface's. So may the line-up, where the crystals hardly bond.", "The joined cell has rearranged, moving an atom of O in Zn₃Mo₂O₉ by 2.8 Å, and another search could end elsewhere.", "The crystals have begun to react or mix, and the values include that. These atoms have lost at least half of their shortest bonds to their own crystal, and are bonded to the other: 1 O of Zn₃Mo₂O₉ (from Mo to W)."]}, "run_times": ["structure search with the learned potential PET-MAD and D3 (220 atoms): 741 s on 16 vCPUs (AMD EPYC).", "r²SCAN+rVV10 potentials and edges of a bulk crystal in our DFT code (28 atoms): 9 s on 16 vCPUs (AMD EPYC).", "HSE06 band edges of a bulk crystal in our DFT code (28 atoms): 12 s on 60 vCPUs (AMD EPYC).", "r²SCAN+rVV10 relaxation of a slab in our DFT code, 3 runs (80 to 220 atoms): 148 to 1,016 s each on 16 vCPUs (Intel Xeon).", "r²SCAN+rVV10 single point of a slab in our DFT code (220 atoms): 593 s on 60 vCPUs (Intel Xeon).", "r²SCAN+rVV10 single point of a slab in our DFT code, 2 runs (80 to 140 atoms): 115 to 241 s each on 16 vCPUs (Intel Xeon)."]}